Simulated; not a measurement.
{"series": "Reactions with HCOOH in the gas: protolysis, by its H–HCOO, at a precursor's F", "what_changes": "the precursor, which may be a fragment of one or the product of its earlier exchanges, and may never have been made", "about": "These values are gathered from the members' own records, and the series may have further members that aren't given here. A pair of members is compared in the methods that have both. The methods disagree on it if two put it in opposite orders, each by more than any stated margin, and it's otherwise too close to tell if one is within that margin. Signs are counted likewise. A percentage is null where the mean size is within the margin. Agreement between methods doesn't show that they're right.", "quantities": [{"quantity": "the reaction's enthalpy at 298 K, in kJ/mol", "methods_and_checks": ["Single points in def2-TZVPD in PySCF, on ωB97X-D3(BJ) structures (or in a few cases ωB97X-V's) that the learned potential OrbMol-v2 proposed, with harmonic thermal terms. Each is one reaction of free molecules in the gas, which was listed by rule, and the pair may react faster in another way. Against measurements on small molecules, ωB97M-V missed three of our five marks. Its reaction enthalpies are off by 7 kJ/mol on average (8%) in 27 cases with no transition metal, which passed, and by 20 (24%) in 14 with one, which missed. Its 16 rates of abstraction are off threefold on average, which passed. Its 12 other rates are off twentyfold, and their changes between like cases by 106%, which missed. The worst are its only two of transition metals: Ti(NMe2)4 with NH3 is ten million times too slow, for no known reason, and Fe(CO)4 with H2, which changes spin, 20,000 times too fast. Its 20 activation energies are off by 7 kJ/mol (42%), which missed. In that order CCSD(T), which lacks that Ti case, is off by 6%, 16%, elevenfold, eightfold and 21%. Four more cases have no calculated rate. Nearly all the rates are of silanes and germanes, and none is of Mo, W, Ru, Rh or Ir, nor of an exchange between centres, a silylation, an addition to an oxo or a transfer of O."], "members": [{"member": "AlF3 + HCOOH → Al(HCOO)F2 + HF", "note": "Its own record has doubts.", "ωB97M-V": -36.9, "PW6B95-D3(BJ)": -37.6, "PBE0-D3(BJ)": -37.3, "r²SCAN-D4": -36.7}, {"member": "GaF3 + HCOOH → Ga(HCOO)F2 + HF", "note": "Its own record has doubts.", "ωB97M-V": -49.1, "PW6B95-D3(BJ)": -48.7, "PBE0-D3(BJ)": -48.1, "r²SCAN-D4": -49.7}, {"member": "HfF4 + HCOOH → Hf(HCOO)F3 + HF", "note": "Its own record has doubts.", "ωB97M-V": 9.1, "PW6B95-D3(BJ)": 11.5, "PBE0-D3(BJ)": 12.8, "r²SCAN-D4": 13.5}, {"member": "InF3 + HCOOH → In(HCOO)F2 + HF", "note": "Its own record has doubts.", "ωB97M-V": -63.1, "PW6B95-D3(BJ)": -62.8, "PBE0-D3(BJ)": -61.9, "r²SCAN-D4": -63.3}, {"member": "IrF6 + HCOOH → Ir(HCOO)F5 + HF (IrF6 as a quartet) (Ir(HCOO)F5 as a quartet)", "note": "Its own record has doubts.", "ωB97M-V": 30.7, "PW6B95-D3(BJ)": 32.4, "PBE0-D3(BJ)": 40.1, "r²SCAN-D4": 44.8}, {"member": "MoF5 + HCOOH → Mo(HCOO)F4 + HF", "note": "Its own record has doubts.", "ωB97M-V": -20.8, "PW6B95-D3(BJ)": -20.3, "PBE0-D3(BJ)": -17.7, "r²SCAN-D4": -23.2}, {"member": "MoF6 + HCOOH → Mo(HCOO)F5 + HF", "ωB97M-V": 42.0, "PW6B95-D3(BJ)": 34.8, "PBE0-D3(BJ)": 37.0, "r²SCAN-D4": 41.9}, {"member": "MoO2F2 + HCOOH → MoO2(HCOO)F + HF", "note": "Its own record has doubts.", "ωB97M-V": 16.0, "PW6B95-D3(BJ)": 16.3, "PBE0-D3(BJ)": 17.8, "r²SCAN-D4": 18.3}, {"member": "MoOF4 + HCOOH → MoO(HCOO)F3 + HF", "ωB97M-V": 18.4, "PW6B95-D3(BJ)": 19.1, "PBE0-D3(BJ)": 22.5, "r²SCAN-D4": 22.7}, {"member": "NbF5 + HCOOH → Nb(HCOO)F4 + HF", "note": "Its own record has doubts.", "ωB97M-V": 8.4, "PW6B95-D3(BJ)": 10.7, "PBE0-D3(BJ)": 13.8, "r²SCAN-D4": 12.7}, {"member": "PtF6 + HCOOH → Pt(HCOO)F5 + HF (PtF6 as a triplet) (Pt(HCOO)F5 as a triplet)", "note": "Its own record has doubts.", "ωB97M-V": -99.0, "PW6B95-D3(BJ)": -83.9, "PBE0-D3(BJ)": -76.7, "r²SCAN-D4": -51.6}, {"member": "ReF6 + HCOOH → Re(HCOO)F5 + HF", "note": "Its own record has doubts.", "ωB97M-V": 24.1, "PW6B95-D3(BJ)": 21.5, "PBE0-D3(BJ)": 26.1, "r²SCAN-D4": 24.6}, {"member": "RhF6 + HCOOH → Rh(HCOO)F5 + HF (RhF6 as a quartet) (Rh(HCOO)F5 as a quartet)", "note": "Its own record has doubts.", "ωB97M-V": -89.4, "PW6B95-D3(BJ)": -73.9, "PBE0-D3(BJ)": -62.5, "r²SCAN-D4": -23.4}, {"member": "RuF5 + HCOOH → Ru(HCOO)F4 + HF (RuF5 as a quartet) (Ru(HCOO)F4 as a quartet)", "note": "Its own record has doubts.", "ωB97M-V": -87.3, "PW6B95-D3(BJ)": -86.1, "PBE0-D3(BJ)": -84.5, "r²SCAN-D4": -88.4}, {"member": "RuOF4 + HCOOH → RuO(HCOO)F3 + HF", "note": "Its own record has doubts.", "ωB97M-V": -16.5, "PW6B95-D3(BJ)": -20.4, "PBE0-D3(BJ)": -17.0, "r²SCAN-D4": -26.2}, {"member": "SiF4 + HCOOH → SiF3OCHO + HF", "ωB97M-V": 54.3, "PW6B95-D3(BJ)": 56.6, "PBE0-D3(BJ)": 55.6, "r²SCAN-D4": 58.7}, {"member": "TaF5 + HCOOH → Ta(HCOO)F4 + HF", "note": "Its own record has doubts.", "ωB97M-V": -2.6, "PW6B95-D3(BJ)": 0.6, "PBE0-D3(BJ)": 3.8, "r²SCAN-D4": 3.9}, {"member": "TiF4 + HCOOH → Ti(HCOO)F3 + HF", "ωB97M-V": 38.4, "PW6B95-D3(BJ)": 38.3, "PBE0-D3(BJ)": 40.0, "r²SCAN-D4": 38.2}, {"member": "WF6 + HCOOH → W(HCOO)F5 + HF", "ωB97M-V": 50.7, "PW6B95-D3(BJ)": 46.4, "PBE0-D3(BJ)": 48.0, "r²SCAN-D4": 52.2}, {"member": "WOF4 + HCOOH → WO(HCOO)F3 + HF", "ωB97M-V": 14.7, "PW6B95-D3(BJ)": 16.6, "PBE0-D3(BJ)": 19.9, "r²SCAN-D4": 21.0}, {"member": "ZrF4 + HCOOH → Zr(HCOO)F3 + HF", "note": "Its own record has doubts.", "ωB97M-V": 15.0, "PW6B95-D3(BJ)": 17.0, "PBE0-D3(BJ)": 18.1, "r²SCAN-D4": 18.3}], "agreement": {"margin": 4.0, "all methods": {"on_each_member's_sign": {"agree": 20, "disagree": 0, "too_close_to_tell": 1}, "on_each_pair's_order": {"agree": 186, "disagree": 6, "too_close_to_tell": 18}}, "PW6B95-D3(BJ) against ωB97M-V": {"on_each_member's_sign": {"agree": 20, "disagree": 0, "too_close_to_tell": 1}, "on_each_pair's_order": {"agree": 196, "disagree": 0, "too_close_to_tell": 14}, "mean_difference": 1.48, "mean_absolute_difference_as_percent_of_the_mean_size": 8.7, "mean_absolute_difference_in_changes_between_members_as_percent_of_their_mean_size": 9.6}, "PBE0-D3(BJ) against ωB97M-V": {"on_each_member's_sign": {"agree": 20, "disagree": 0, "too_close_to_tell": 1}, "on_each_pair's_order": {"agree": 193, "disagree": 1, "too_close_to_tell": 16}, "mean_difference": 4.41, "mean_absolute_difference_as_percent_of_the_mean_size": 14.0, "mean_absolute_difference_in_changes_between_members_as_percent_of_their_mean_size": 13.1}, "r²SCAN-D4 against ωB97M-V": {"on_each_member's_sign": {"agree": 20, "disagree": 0, "too_close_to_tell": 1}, "on_each_pair's_order": {"agree": 187, "disagree": 6, "too_close_to_tell": 17}, "mean_difference": 7.2, "mean_absolute_difference_as_percent_of_the_mean_size": 22.9, "mean_absolute_difference_in_changes_between_members_as_percent_of_their_mean_size": 26.3}}}, {"quantity": "the enthalpy of the fastest path's highest saddle over the free reactants at 298 K, in kJ/mol", "methods_and_checks": ["Single points in def2-TZVPD in PySCF, on ωB97X-D3(BJ) structures (or in a few cases ωB97X-V's) that the learned potential OrbMol-v2 proposed, with harmonic thermal terms. Each is one reaction of free molecules in the gas, which was listed by rule, and the pair may react faster in another way. Against measurements on small molecules, ωB97M-V missed three of our five marks. Its reaction enthalpies are off by 7 kJ/mol on average (8%) in 27 cases with no transition metal, which passed, and by 20 (24%) in 14 with one, which missed. Its 16 rates of abstraction are off threefold on average, which passed. Its 12 other rates are off twentyfold, and their changes between like cases by 106%, which missed. The worst are its only two of transition metals: Ti(NMe2)4 with NH3 is ten million times too slow, for no known reason, and Fe(CO)4 with H2, which changes spin, 20,000 times too fast. Its 20 activation energies are off by 7 kJ/mol (42%), which missed. In that order CCSD(T), which lacks that Ti case, is off by 6%, 16%, elevenfold, eightfold and 21%. Four more cases have no calculated rate. Nearly all the rates are of silanes and germanes, and none is of Mo, W, Ru, Rh or Ir, nor of an exchange between centres, a silylation, an addition to an oxo or a transfer of O."], "members": [{"member": "AlF3 + HCOOH → Al(HCOO)F2 + HF", "note": "Its own record has doubts.", "ωB97M-V": -49.8, "PW6B95-D3(BJ)": -48.2, "PBE0-D3(BJ)": -47.6, "r²SCAN-D4": -53.5}, {"member": "GaF3 + HCOOH → Ga(HCOO)F2 + HF", "note": "Its own record has doubts.", "ωB97M-V": -65.0, "PW6B95-D3(BJ)": -60.5, "PBE0-D3(BJ)": -61.2, "r²SCAN-D4": -70.5}, {"member": "HfF4 + HCOOH → Hf(HCOO)F3 + HF", "note": "Its own record has doubts.", "ωB97M-V": -19.5, "PW6B95-D3(BJ)": -13.2, "PBE0-D3(BJ)": -13.7, "r²SCAN-D4": -22.6}, {"member": "InF3 + HCOOH → In(HCOO)F2 + HF", "note": "Its own record has doubts.", "ωB97M-V": -93.2, "PW6B95-D3(BJ)": -88.4, "PBE0-D3(BJ)": -89.8, "r²SCAN-D4": -98.9}, {"member": "IrF6 + HCOOH → Ir(HCOO)F5 + HF (IrF6 as a quartet) (Ir(HCOO)F5 as a quartet)", "note": "Its own record has doubts.", "ωB97M-V": 114.2, "PW6B95-D3(BJ)": 129.0, "PBE0-D3(BJ)": 145.8, "r²SCAN-D4": 173.4}, {"member": "MoF5 + HCOOH → Mo(HCOO)F4 + HF", "note": "Its own record has doubts.", "ωB97M-V": -12.4, "PW6B95-D3(BJ)": -9.7, "PBE0-D3(BJ)": -5.9, "r²SCAN-D4": -12.2}, {"member": "MoF6 + HCOOH → Mo(HCOO)F5 + HF", "ωB97M-V": 42.5, "PW6B95-D3(BJ)": 38.9, "PBE0-D3(BJ)": 40.9, "r²SCAN-D4": 38.9}, {"member": "NbF5 + HCOOH → Nb(HCOO)F4 + HF", "note": "Its own record has doubts.", "ωB97M-V": -5.6, "PW6B95-D3(BJ)": -1.4, "PBE0-D3(BJ)": 2.7, "r²SCAN-D4": -7.7}, {"member": "PtF6 + HCOOH → Pt(HCOO)F5 + HF (PtF6 as a triplet) (Pt(HCOO)F5 as a triplet)", "note": "Its own record has doubts.", "ωB97M-V": -20.2, "PW6B95-D3(BJ)": 0.2, "PBE0-D3(BJ)": 14.8, "r²SCAN-D4": 48.9}, {"member": "ReF6 + HCOOH → Re(HCOO)F5 + HF", "note": "Its own record has doubts.", "ωB97M-V": 38.6, "PW6B95-D3(BJ)": 39.9, "PBE0-D3(BJ)": 41.0, "r²SCAN-D4": 32.5}, {"member": "RhF6 + HCOOH → Rh(HCOO)F5 + HF (RhF6 as a quartet) (Rh(HCOO)F5 as a quartet)", "note": "Its own record has doubts.", "ωB97M-V": -18.2, "PW6B95-D3(BJ)": 2.1, "PBE0-D3(BJ)": 19.6, "r²SCAN-D4": 67.4}, {"member": "RuF5 + HCOOH → Ru(HCOO)F4 + HF (RuF5 as a quartet) (Ru(HCOO)F4 as a quartet)", "note": "Its own record has doubts.", "ωB97M-V": -57.9, "PW6B95-D3(BJ)": -55.1, "PBE0-D3(BJ)": -51.2, "r²SCAN-D4": -66.1}, {"member": "RuOF4 + HCOOH → RuO(HCOO)F3 + HF", "note": "Its own record has doubts.", "ωB97M-V": -21.9, "PW6B95-D3(BJ)": -22.4, "PBE0-D3(BJ)": -22.9, "r²SCAN-D4": -28.7}, {"member": "SiF4 + HCOOH → SiF3OCHO + HF", "ωB97M-V": 43.1, "PW6B95-D3(BJ)": 45.4, "PBE0-D3(BJ)": 40.9, "r²SCAN-D4": 35.6}, {"member": "TaF5 + HCOOH → Ta(HCOO)F4 + HF", "note": "Its own record has doubts.", "ωB97M-V": -15.5, "PW6B95-D3(BJ)": -10.4, "PBE0-D3(BJ)": -6.3, "r²SCAN-D4": -15.9}, {"member": "TiF4 + HCOOH → Ti(HCOO)F3 + HF", "ωB97M-V": 25.1, "PW6B95-D3(BJ)": 26.9, "PBE0-D3(BJ)": 29.8, "r²SCAN-D4": 19.1}, {"member": "WF6 + HCOOH → W(HCOO)F5 + HF", "ωB97M-V": 58.4, "PW6B95-D3(BJ)": 55.8, "PBE0-D3(BJ)": 57.6, "r²SCAN-D4": 53.0}, {"member": "ZrF4 + HCOOH → Zr(HCOO)F3 + HF", "note": "Its own record has doubts.", "ωB97M-V": -13.7, "PW6B95-D3(BJ)": -7.7, "PBE0-D3(BJ)": -8.4, "r²SCAN-D4": -17.5}], "agreement": {"margin": 4.0, "all methods": {"on_each_member's_sign": {"agree": 15, "disagree": 2, "too_close_to_tell": 1}, "on_each_pair's_order": {"agree": 121, "disagree": 16, "too_close_to_tell": 16}}, "PW6B95-D3(BJ) against ωB97M-V": {"on_each_member's_sign": {"agree": 15, "disagree": 0, "too_close_to_tell": 3}, "on_each_pair's_order": {"agree": 132, "disagree": 5, "too_close_to_tell": 16}, "mean_difference": 5.12, "mean_absolute_difference_as_percent_of_the_mean_size": 14.8, "mean_absolute_difference_in_changes_between_members_as_percent_of_their_mean_size": 12.6}, "PBE0-D3(BJ) against ωB97M-V": {"on_each_member's_sign": {"agree": 15, "disagree": 2, "too_close_to_tell": 1}, "on_each_pair's_order": {"agree": 131, "disagree": 7, "too_close_to_tell": 15}, "mean_difference": 8.73, "mean_absolute_difference_as_percent_of_the_mean_size": 23.5, "mean_absolute_difference_in_changes_between_members_as_percent_of_their_mean_size": 21.6}, "r²SCAN-D4 against ωB97M-V": {"on_each_member's_sign": {"agree": 16, "disagree": 2}, "on_each_pair's_order": {"agree": 123, "disagree": 16, "too_close_to_tell": 14}, "mean_difference": 8.12, "mean_absolute_difference_as_percent_of_the_mean_size": 39.5, "mean_absolute_difference_in_changes_between_members_as_percent_of_their_mean_size": 43.5}}}]}